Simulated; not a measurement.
{"property": "nucleation of a metal on a surface: a small cluster, flat against heaped", "metal": "Rh", "atoms": 6, "substrate": "bare WC(0001), ending in W", "series": ["Rh clusters on bare WC(0001), ending in W, by the number of atoms", "Clusters of 6 atoms on bare WC(0001), ending in W, by the metal", "Clusters of 6 Rh atoms, by the substrate"], "slab": "The slab was cut from the bulk crystal, with 7 atomic layers, and W outermost on both sides. The lowest 3 are held at the bulk's places. Its cell has 84 atoms.", "method": "Plane-wave PAW DFT, with a dipole correction, a 3×3 k-mesh and 0.15 eV of Gaussian smearing, from which the energies are extrapolated to none. r²SCAN+rVV10 (cutoff 450 eV) chose the structures. RPBE (420 eV) and PBEsol (420 eV) relaxed those again wherever they give a value, with no wider search. All are on r²SCAN+rVV10's lattice. In the DFT code each final energy had a search for lower electronic states with collinear spins, which doesn't try every magnetic order. There is no spin–orbit, zero-point or thermal term, and no vibrations were calculated. The free atom is in each method's lowest state, which needn't be the real atom's.", "search": "The learned potentials PET-MAD-S v1.6.0 and PET-OMat-S v1.0.0 (with D3) and a third one relaxed 490 random, grown and altered starts, and any that split or came within 4.3 Å of its periodic image was dropped. r²SCAN+rVV10 at 450 eV on a 2×2 k-mesh shifted off Γ began to relax 24 of their low structures, and went on with 3, of which 3 had the full settings. A potential also chose some of the relaxations' steps, but every structure here ends on DFT's own forces (at most 0.06 eV/Å, or 0.08 in the other relaxed methods).", "definitions": "A cluster is heaped if an atom sits on top of others, or stands over 1.2 Å above one and clearly further from the slab, so an upright one counts. Any other is called flat, and can be tilted, puckered or even three-dimensional. Either may be a saddle. One under which a bond of the slab has parted counts apart, as reacted. Reactions, alloying and defects weren't searched for. But for their difference, the energies are of the lower of flat and heaped, and a positive binding is a gain.", "known_errors": "This method missed our own marks against measurements. In r²SCAN+rVV10, dimers' binding on metals had a median error of 47% (0.09 eV; always guessing the measured median gives 34%), too strong in 6 of 14, with the right sign in 10 of 11 changes over 0.1 eV. Lone atoms' binding, nearly all on metals, had a median error of 26% (0.53 eV; always guessing the measured median gives 15%), too strong in 21 of 26, with the right sign in 48 of 62 changes over 0.1 eV. Whether the flat cluster of six is the lower gave the observed wetting in 50 of 59 pairs, and wrongly said 'wets' in 9 and 'does not wet' in 0, while guessing that metals alone are wetted gets 50. No nitride, silica or passivated face was among these. A search of twice the effort from another seed, on 25 random pairs of this sort, ended over 0.1 eV lower for 8 of 129 structures and as much higher for 1 (by at most 1.2 eV, or 11% of that one's binding against free atoms). It found 6 forms that the first hadn't, and missed 3. With a denser mesh (and a metal one layer thicker) or a wider sheet, the binding per atom of 12 clusters of four against free atoms moved by at most 0.09 eV (2%). Heaped less flat moved by at most 0.11 eV (10% of its mean size), but for one case whose new search missed the lowest heap, by 2.0 eV.", "doubts": ["Some of these results are doubtful; see the notes after them."], "energies_eV": {"heaped less flat, for the whole cluster (positive if flat is lower)": {"r²SCAN+rVV10": 2.69, "RPBE": 2.34, "PBEsol": 2.62}, "binding per atom, against lone adatoms": {"r²SCAN+rVV10": 0.31, "RPBE": 0.18, "PBEsol": 0.31}, "binding of the last atom, against a lone adatom": {"r²SCAN+rVV10": 0.51, "RPBE": 0.19, "PBEsol": 0.64}, "energy per atom over the bulk metal": {"r²SCAN+rVV10": -0.39, "RPBE": -0.53, "PBEsol": -0.37}, "binding per atom, against free atoms": {"r²SCAN+rVV10": 6.18, "RPBE": 5.52, "PBEsol": 7.04}, "binding against two clusters, of 4 and 2 atoms": {"r²SCAN+rVV10": 0.74, "RPBE": 0.39, "PBEsol": 0.84}, "binding against two clusters, of 3 and 3 atoms": {"r²SCAN+rVV10": 0.59, "RPBE": 0.23, "PBEsol": 0.7}}, "agreement_on_the_sign": {"heaped less flat, for the whole cluster (positive if flat is lower)": "all 3 methods agree", "binding per atom, against lone adatoms": "all 3 methods agree"}, "structures_in_r²SCAN+rVV10": {"surface_cell_ang": [[10.07, 0.0], [-5.04, 8.72]], "flat": {"shape": "planar", "raised_atoms": 0, "distances_between_neighbours_ang": [2.72, 2.72, 2.72, 2.72, 2.72, 2.72, 2.9, 2.9, 2.9], "each_atom's_nearest_in_the_slab_ang": ["W 2.51, W 2.51, W 2.69", "W 2.55, W 2.57, W 2.57", "W 2.55, W 2.57, W 2.57", "W 2.55, W 2.57, W 2.57", "W 2.51, W 2.51, W 2.69", "W 2.51, W 2.51, W 2.69"], "heights_over_the_clean_slab's_highest_atom_but_H_ang": [1.94, 1.96, 1.96, 1.96, 1.94, 1.94], "largest_move_of_a_slab_atom_but_H_ang": 0.07, "bader_charge_e": -3.17, "atoms'_Hirshfeld_moments_muB": [0.0, 0.0, 0.0, 0.0, 0.0, 0.0], "moment_of_the_cell_muB": 0.0, "work_function_eV": 3.84, "binding_within_the_cluster_lifted_off_and_frozen_eV": 12.13, "binding_of_that_frozen_cluster_to_the_slab_eV": 24.93, "distance_to_its_periodic_image_ang": 5.3, "atoms_from_its_middle_ang": ["Rh 1.57 -2.72 -0.01", "Rh -0.84 -1.45 0.01", "Rh 1.68 0.00 0.01", "Rh -0.84 1.45 0.01", "Rh -3.14 0.00 -0.01", "Rh 1.57 2.72 -0.01"], "nearest_slab_atoms_ang": ["W -0.04 2.95 -1.92", "W 2.58 1.44 -1.92", "W -0.04 -2.95 -1.92", "W -2.53 -1.51 -1.92", "W 2.57 -1.44 -1.92", "W -2.53 1.51 -1.92", "W 0.00 0.00 -1.92", "W 2.51 -4.34 -1.94", "W -5.01 0.00 -1.94", "W 2.51 4.34 -1.94", "C 1.68 2.91 -3.31", "C 1.68 -2.91 -3.31", "C -3.36 0.00 -3.31", "C -0.84 1.46 -3.32", "C 1.69 0.00 -3.32", "C -0.84 -1.46 -3.32"]}, "heaped": {"shape": "three-dimensional", "raised_atoms": 1, "distances_between_neighbours_ang": [2.44, 2.51, 2.51, 2.69, 2.69, 2.72, 2.72, 2.77, 3.15, 3.15], "each_atom's_nearest_in_the_slab_ang": ["W 2.52, W 2.52, W 2.76", "W 2.50, W 2.50, W 2.72", "W 2.52, W 2.56, W 2.58", "W 2.52, W 2.52, W 2.76", "W 2.52, W 2.56, W 2.58", "W 3.68"], "heights_over_the_clean_slab's_highest_atom_but_H_ang": [1.98, 1.94, 1.94, 1.98, 1.94, 3.7], "largest_move_of_a_slab_atom_but_H_ang": 0.05, "bader_charge_e": -2.54, "atoms'_Hirshfeld_moments_muB": [0.0, 0.0, 0.0, 0.0, 0.0, 0.0], "moment_of_the_cell_muB": 0.0, "work_function_eV": 4.16, "binding_within_the_cluster_lifted_off_and_frozen_eV": 13.93, "binding_of_that_frozen_cluster_to_the_slab_eV": 20.44, "distance_to_its_periodic_image_ang": 5.4, "atoms_from_its_middle_ang": ["Rh -2.77 -0.51 -0.27", "Rh -0.68 1.18 -0.30", "Rh -0.47 -1.96 -0.31", "Rh 1.83 2.15 -0.27", "Rh 1.93 -0.57 -0.31", "Rh 0.17 -0.29 1.45"], "nearest_slab_atoms_ang": ["W 0.29 2.43 -2.24", "W -2.25 0.96 -2.24", "W 0.29 -0.50 -2.22", "W -2.21 -2.02 -2.21", "W 2.85 0.91 -2.21", "W 2.85 -2.01 -2.22", "W 0.32 -3.47 -2.22", "W -4.73 -0.54 -2.21", "W 2.83 3.82 -2.21", "C 1.99 -0.54 -3.60", "C -0.53 -1.99 -3.60", "C -0.55 0.94 -3.64", "C -3.06 -0.54 -3.61", "C 2.00 2.38 -3.61"]}}, "lone_adatom": {"binding_against_the_free_atom_eV": {"r²SCAN+rVV10": 5.87, "RPBE": 5.33, "PBEsol": 6.73}, "in_r²SCAN+rVV10": {"each_atom's_nearest_in_the_slab_ang": ["W 2.50, W 2.50, W 2.50"], "heights_over_the_clean_slab's_highest_atom_but_H_ang": [1.86], "largest_move_of_a_slab_atom_but_H_ang": 0.05, "bader_charge_e": -0.65, "atoms'_Hirshfeld_moments_muB": [0.4], "moment_of_the_cell_muB": 1.1, "work_function_eV": 4.6}}, "free_atom's_unpaired_electrons": {"r²SCAN+rVV10": 3.0, "RPBE": 3.0, "PBEsol": 3.0}, "bulk_metal_cohesive_energy_eV": {"r²SCAN+rVV10": 5.79, "RPBE": 4.99, "PBEsol": 6.68}, "clean_slab_in_r²SCAN+rVV10": {"work_function_eV": 5.18}, "other_runs": "Those of the lone adatom, the clean slab and the other references are in this pair's record of two atoms, and each smaller cluster's in its own.", "notes_on_the_results": {"doubts": ["With 4, 5 and 6 Rh a learned potential gave a lower structure that came too near its periodic image, such as an endless chain, so a larger cell may hold a lower and longer shape."]}, "run_times": ["relaxations with a learned potential, and not DFT, 5 runs (90 atoms): 1 to 23 s each on one shared H100.", "search for a cluster's structures on the learned potential PET-MAD-S v1.6.0 (90 atoms): 409 s on 8 vCPUs (AMD EPYC).", "search for a cluster's structures on the learned potential PET-OMat-S v1.0.0 (90 atoms): 211 s on 8 vCPUs (AMD EPYC).", "r²SCAN+rVV10 points of a first look at a cluster, in the DFT code, 11 runs (90 atoms): 156 to 368 s each on 8 vCPUs (AMD EPYC, Intel Xeon).", "r²SCAN+rVV10 points of a first look at a cluster (first steps chosen on PET-MAD-S v1.6.0, corrected to them), in the DFT code, 6 runs (90 atoms): 141 to 380 s each on 8 vCPUs (AMD EPYC).", "r²SCAN+rVV10 points of a first look at a cluster (first steps chosen on PET-OMat-S v1.0.0, corrected to them), in the DFT code, 7 runs (90 atoms): 168 to 534 s each on 8 vCPUs (AMD EPYC, Intel Xeon).", "r²SCAN+rVV10 points that relax a cluster (first steps chosen on PET-OMat-S v1.0.0, corrected to them), in the DFT code (90 atoms): 731 s on 8 vCPUs (Intel Xeon).", "r²SCAN+rVV10 points that relax a cluster, with the search for lower states (first steps chosen on PET-OMat-S v1.0.0, corrected to them), in the DFT code, 2 runs (90 atoms): 529 to 614 s each on 16 vCPUs (AMD EPYC).", "r²SCAN+rVV10 points that relax a cluster, with the search for lower states, in the DFT code (90 atoms): 696 s on 16 vCPUs (Intel Xeon).", "RPBE points that relax a cluster, with the search for lower states (first steps chosen on PET-OMat-S v1.0.0, corrected to them), in the DFT code (90 atoms): 785 s on 16 vCPUs (Intel Xeon).", "PBEsol points that relax a cluster, with the search for lower states (first steps chosen on PET-OMat-S v1.0.0, corrected to them), in the DFT code (90 atoms): 260 s on 16 vCPUs (AMD EPYC).", "r²SCAN+rVV10 single points of a cluster lifted off its slab, with the search for lower states, in the DFT code, 2 runs (6 atoms): 356 to 546 s each on 8 vCPUs (AMD EPYC).", "RPBE points that relax a cluster, with the search for lower states, in the DFT code (90 atoms): 522 s on 16 vCPUs (Intel Xeon).", "PBEsol points that relax a cluster, with the search for lower states, in the DFT code (90 atoms): 478 s on 16 vCPUs (Intel Xeon)."]}